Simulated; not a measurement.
{"title": "Ordered monolayers of R–COOH (R = butyl) on bare Cu(100)", "method": "Plane-wave PAW DFT in VASP 6.6.1, at 0 K with no vibrations. rev-vdW-DF2 relaxed the structures, and r²SCAN+rVV10, optB88-vdW and BEEF-vdW are single points on those. The three vdW-DFs use VASP's recommended PAW datasets at 500 eV, and r²SCAN+rVV10 harder ones at 600 eV. The single points have real-space projectors, a dipole correction and on a metal a finer mesh of k-points than the relaxations. Smearing is Gaussian, of 0.15 eV on a metal and otherwise 0.03, and energies are extrapolated to none. At each density, rigid molecules with extended chains were packed from random starts, the learned potential PET-MAD-S with D3 relaxed and varied the best of those, and DFT relaxed the lowest few. The free molecule is the lowest of up to four conformers, with its chain extended.", "known_errors": "This kind of calculation missed our marks against measured monolayers, each of which was compared at its measured density, or else at the one with the lowest energy per molecule. For 33 layers the change of work function was off by 0.5 to 0.6 eV (69 to 87%, by the functional), mostly too negative, which is about as poor as guessing one value. Only 8 of those were measured from a clean face, and there rev-vdW-DF2 was off by 0.4 eV (56%). The tilts of 22 were off by 23° (109%), mostly too large. The thicknesses of 13 were off by 18%, and the densities of 18 by 19%, both mostly too small. The energies are unchecked. A second, harder search of 55 random layers found a packing over 0.1 eV lower for 3 of them, by up to 0.3 eV (16%). It moved their changes of work function, which depend strongly on the packing, by about 0.14 eV (12%) on average, and by up to 1.6 eV. Finer k-points moved 16 layers' energies by at most 0.02 eV (0.3% on average). The layer is a perfect crystal with at most three molecules in its cell, on a flat face. So small a cell can space the heads unevenly, which overstates a layer's crowding. A real layer has disordered chains, domains and pinholes, and may rebuild the face, as thiolates do on Cu, Ag and Au by binding adatoms. The search started from the stated form of the head, with acidic protons free to move, so another form may be lower. No barrier to forming the layer, or to its falling apart, was calculated. The energies leave out the entropy that a gas loses on binding, and any solvent, so they don't by themselves say which density forms. ", "face": {"name": "bare Cu(100)", "made": "The slab was cut from the bulk crystal, with 4 atomic layers. The lowest 2 are held at the bulk's places. It keeps the lattice constants of r²SCAN+rVV10, and was relaxed again in each layer's own cell."}, "molecule": {"formula": "C₅H₁₀O₂", "smiles": "OC(=O)CCCC", "R": "butyl"}, "equation": "R–COOH → RCOO* + ½ H₂", "notation": "* marks what is on the face, and a negative energy is downhill from the clean face and the gas. A tilt is from the face's normal, and the thickness runs from the clean face's highest atom to each molecule's highest, both other than H, and is averaged over the cell's molecules. The change of work function is that of the vacuum level over the face, against that under the slab.", "layers": [{"molecules_per_nm²": 5.26, "area_per_molecule_Å²": 19.0, "molecules_in_the_cell": 2, "k_points": "6×8", "energy_of_the_equation_per_molecule_eV": {"rev-vdW-DF2": -1.2, "r²SCAN+rVV10": -1.47, "optB88-vdW": -1.46, "BEEF-vdW": -0.81}, "energy_per_area_in_rev-vdW-DF2_eV_per_nm²": -6.3, "change_of_work_function_eV": {"rev-vdW-DF2": -0.91, "r²SCAN+rVV10": -0.94, "optB88-vdW": -0.85, "BEEF-vdW": -0.71}, "work_function_of_the_clean_slab_eV": {"rev-vdW-DF2": 4.81, "r²SCAN+rVV10": 4.67, "optB88-vdW": 4.83, "BEEF-vdW": 4.74}, "tilt_of_each_tail_degrees": [40, 40], "thickness_Å": 6.7, "gauche_bonds_within_the_cell's_tails": 0, "each_molecule's_bonds_to_the_face_Å": ["O–Cu 2.00, O–Cu 2.08, O–Cu 2.13", "O–Cu 1.97, O–Cu 1.97"], "packings_relaxed_with_the_potential": 78, "DFT's_other_packings_above_it_eV_per_molecule": [0.0, 0.02]}, {"molecules_per_nm²": 4.51, "area_per_molecule_Å²": 22.2, "molecules_in_the_cell": 2, "k_points": "5×7", "energy_of_the_equation_per_molecule_eV": {"rev-vdW-DF2": -1.18, "r²SCAN+rVV10": -1.46, "optB88-vdW": -1.43, "BEEF-vdW": -0.85}, "energy_per_area_in_rev-vdW-DF2_eV_per_nm²": -5.3, "change_of_work_function_eV": {"rev-vdW-DF2": -1.0, "r²SCAN+rVV10": -1.04, "optB88-vdW": -0.95, "BEEF-vdW": -0.82}, "work_function_of_the_clean_slab_eV": {"rev-vdW-DF2": 4.81, "r²SCAN+rVV10": 4.65, "optB88-vdW": 4.83, "BEEF-vdW": 4.73}, "tilt_of_each_tail_degrees": [46, 46], "thickness_Å": 6.3, "gauche_bonds_within_the_cell's_tails": 0, "each_molecule's_bonds_to_the_face_Å": ["O–Cu 2.01, O–Cu 2.06, O–Cu 2.22", "O–Cu 2.00, O–Cu 2.07, O–Cu 2.23"], "packings_relaxed_with_the_potential": 80, "DFT's_other_packings_above_it_eV_per_molecule": [0.0, 0.03]}, {"molecules_per_nm²": 3.94, "area_per_molecule_Å²": 25.4, "molecules_in_the_cell": 1, "k_points": "8×9", "energy_of_the_equation_per_molecule_eV": {"rev-vdW-DF2": -1.17, "r²SCAN+rVV10": -1.49, "optB88-vdW": -1.42, "BEEF-vdW": -0.76}, "energy_per_area_in_rev-vdW-DF2_eV_per_nm²": -4.6, "change_of_work_function_eV": {"rev-vdW-DF2": -0.84, "r²SCAN+rVV10": -0.88, "optB88-vdW": -0.86, "BEEF-vdW": -0.68}, "work_function_of_the_clean_slab_eV": {"rev-vdW-DF2": 4.81, "r²SCAN+rVV10": 4.66, "optB88-vdW": 4.82, "BEEF-vdW": 4.73}, "tilt_of_each_tail_degrees": [57], "thickness_Å": 5.4, "gauche_bonds_within_the_cell's_tails": 0, "each_molecule's_bonds_to_the_face_Å": ["O–Cu 2.04, O–Cu 2.05, O–Cu 2.11"], "packings_relaxed_with_the_potential": 69, "DFT's_other_packings_above_it_eV_per_molecule": [0.01, 0.01]}], "between_the_densities": {"molecules_per_nm²_with_the_lowest_energy_per_molecule": {"rev-vdW-DF2": 5.26, "r²SCAN+rVV10": 3.94, "optB88-vdW": 5.26, "BEEF-vdW": 4.51}, "one_density_is_within_0.05_eV_of_the_lowest_in_every_method": true, "energy_of_each_added_molecule_eV": {"from 3.94 to 4.51 per nm²": {"rev-vdW-DF2": -1.3, "r²SCAN+rVV10": -1.3, "optB88-vdW": -1.5, "BEEF-vdW": -1.5}, "from 4.51 to 5.26 per nm²": {"rev-vdW-DF2": -1.3, "r²SCAN+rVV10": -1.6, "optB88-vdW": -1.6, "BEEF-vdW": -0.6}}, "note": "An added molecule's energy is a small difference between two layers, which magnifies their errors several times."}, "structure_of_one_layer": {"molecules_per_nm²": 4.51, "cell_Å": [[-7.552, 2.518, 0.0], [-2.518, -5.035, 0.0], [0.0, 0.0, 30.0]], "atoms_Å": ["Cu -6.29 -1.26 1.00 held", "Cu -5.04 0.00 2.78 held", "Cu -3.77 1.24 4.64", "Cu -5.06 -2.50 6.46", "Cu -6.29 1.26 1.00 held", "Cu -7.55 -2.52 2.78 held", "Cu -6.27 -1.26 4.62", "Cu -5.07 0.02 6.52", "Cu -3.78 -1.26 1.00 held", "Cu -2.52 0.00 2.78 held", "Cu -3.78 -3.75 4.65", "Cu -2.54 -2.55 6.50", "Cu -3.78 1.26 1.00 held", "Cu -5.04 -2.52 2.78 held", "Cu -3.79 -1.26 4.68", "Cu -2.50 -0.01 6.43", "Cu -1.26 -1.26 1.00 held", "Cu 0.00 0.00 2.78 held", "Cu -8.83 -1.28 4.64", "Cu -7.55 -0.00 6.32", "Cu -3.78 -3.78 1.00 held", "Cu -2.52 -2.52 2.78 held", "Cu -1.27 -1.26 4.60", "Cu 0.02 -0.04 6.45", "Cu -8.81 -1.26 1.00 held", "Cu -7.55 0.00 2.78 held", "Cu -6.28 1.27 4.64", "Cu -7.58 -2.47 6.45", "O -7.20 -4.74 8.47", "C -6.63 -3.68 8.89", "O -6.46 -2.62 8.18", "C -6.14 -3.68 10.32", "C -5.33 -2.47 10.77", "C -4.96 -2.60 12.25", "C -4.20 -1.39 12.80", "H -5.57 -4.61 10.46", "H -7.04 -3.80 10.95", "H -4.43 -2.37 10.15", "H -5.91 -1.55 10.60", "H -5.88 -2.74 12.85", "H -4.37 -3.52 12.40", "H -3.92 -1.53 13.86", "H -3.27 -1.22 12.23", "H -4.80 -0.47 12.73", "O -2.13 -2.29 8.44", "C -1.47 -1.28 8.83", "O -1.40 -0.17 8.17", "C -0.71 -1.41 10.13", "C 0.04 -0.18 10.62", "C 0.52 -0.38 12.06", "C 1.30 0.81 12.61", "H -0.02 -2.27 9.99", "H -1.44 -1.76 10.88", "H 0.90 0.03 9.95", "H -0.60 0.71 10.55", "H -0.35 -0.58 12.71", "H 1.15 -1.29 12.11", "H 1.66 0.63 13.63", "H 2.18 1.04 11.98", "H 0.67 1.72 12.64"]}, "run_times": ["rev-vdW-DF2 relaxation of a molecule in VASP, with the learned potential PET-MAD-S choosing the steps, 2 runs (17 atoms): 191 to 204 s each on 32 vCPUs (AMD EPYC).", "single points of a molecule in VASP, in rev-vdW-DF2, optB88-vdW, BEEF-vdW (17 atoms): 233 s on 32 vCPUs (AMD EPYC).", "single points of a molecule in VASP, in r²SCAN+rVV10 (17 atoms): 247 s on 32 vCPUs (Intel Xeon).", "rev-vdW-DF2 relaxation of a molecule in VASP, with the learned potential PET-MAD-S choosing the steps (2 atoms): 160 s on 8 vCPUs (AMD EPYC).", "single points of a molecule in VASP, in rev-vdW-DF2, optB88-vdW, BEEF-vdW (2 atoms): 206 s on 8 vCPUs (AMD EPYC).", "single points of a molecule in VASP, in r²SCAN+rVV10 (2 atoms): 183 s on 8 vCPUs (AMD EPYC).", "search over packings with the learned potential PET-MAD-S and D3, 2 runs (56 to 60 atoms): 330 to 386 s each on 32 vCPUs (AMD EPYC, Intel Xeon).", "rev-vdW-DF2 relaxation in VASP, with the learned potential PET-MAD-S choosing the steps, 6 runs (56 to 60 atoms): 910 to 1,611 s each on 32 vCPUs (AMD EPYC, Intel Xeon).", "rev-vdW-DF2 relaxation in VASP, with the learned potential PET-MAD-S choosing the steps, 11 runs (16 to 32 atoms): 503 to 2,196 s each on 16 vCPUs (AMD EPYC).", "single points in VASP, in rev-vdW-DF2, optB88-vdW, BEEF-vdW, 3 runs (56 to 60 atoms): 1,348 to 2,254 s each on 32 vCPUs (AMD EPYC, Intel Xeon).", "single points in VASP, in rev-vdW-DF2, optB88-vdW, BEEF-vdW, 7 runs (16 to 32 atoms): 1,008 to 1,577 s each on 16 vCPUs (AMD EPYC).", "single points in VASP, in r²SCAN+rVV10, 6 runs (16 to 60 atoms): 610 to 1,620 s each on 32 vCPUs (AMD EPYC, Intel Xeon).", "single points in VASP, in rev-vdW-DF2, with spin, 2 runs (56 to 60 atoms): 471 to 667 s each on 32 vCPUs (AMD EPYC).", "search over packings with the learned potential PET-MAD-S and D3 (32 atoms): 144 s on 16 vCPUs (AMD EPYC).", "single points in VASP, in rev-vdW-DF2, with spin (32 atoms): 518 s on 16 vCPUs (AMD EPYC)."]}